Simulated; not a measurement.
{"subject": "Segregation of Mg to the Σ9 (114)[1-10] symmetric tilt boundary of W (bcc)", "series": ["Guests at the Σ9 (114)[1-10] symmetric tilt boundary of W (bcc), in which the guest changes", "Mg at the grain boundaries of W (bcc), in which the boundary changes", "Mg at the Σ9 (114)[1-10] symmetric tilt boundary of bcc metals, in which the host changes"], "method": "Plane-wave PAW r²SCAN, at a cutoff of 330 eV, with no spin–orbit coupling, zero-point energy or entropy. The periodic cell has 136 sites and one guest for every 0.85 nm² of the boundary, 9.0 Å from its images. Its size is fixed, and its second boundary, whose atoms are held, is 13.0 Å away. The learned potential PET-MAD proposed forms at the boundary from 25 starts. r²SCAN relaxed 7 of those forms, mostly the likeliest to be lowest. The perfect crystal, in a cell of 128 sites, was searched likewise. The starts had the guest both on sites and in holes, and an atom that it replaces goes to the perfect crystal. A guest beside a vacancy wasn't tried, and a large one may lie lower there. Relaxations ran to 0.015 eV/Å, looser than the program's default, on 4 k-points with a Gaussian smearing of 0.25 eV. Each energy is a single point on 24 k-points, at a smearing of 0.15 eV, with a search for lower electronic states, extrapolated to no smearing. In those the program solves a few k-points and interpolates to the rest, which isn't its default, and the search's trials take a coarser mesh. The other cells' meshes are about as dense. The other methods are such single points on r²SCAN's lowest structures, scaled to their own volume of W: PBEsol (330 eV, lengths × 0.9952) and RPBE (330 eV, lengths × 1.0091). Neighbours are an element's atoms up to 1.25 times as far as its nearest. A segregation energy is a form's energy less that of the guest's lowest form in the perfect crystal, so a negative one means that the boundary binds it. Whether the guest would dissolve or precipitate isn't tested.", "known_errors": "In our tests on 14 cases in metals, twice the area moved the lowest segregation energy by 0.04 eV on average (6% of the mean size, and at most 0.20 eV), and the change in the work of separation by 0.05 eV on average (5% of the mean size, and at most 0.39 eV). Harder searches on other potentials found a form over 0.05 eV lower, in the bulk or at the boundary, in none of 40 random cases, and on the faces in 1 of 40.", "lab_check": "This sort missed its lab check, of segregation energies in metals. Differences between guests' enthalpies in one metal were off by 0.43 eV, or 139% of their measured size. The median of three of our higher-energy boundaries stood for a polycrystal. Ours is the lowest site's energy at 0 K, while a measurement is made hot, and averages over many sites.", "clean_boundary": {"method": "r²SCAN", "crystal": "bcc", "sigma": 9, "disorientation_deg": 38.94, "energy_J_m2": 2.654, "excess_volume_A": 0.35, "work_of_separation_J_m2": 5.47, "roomiest_hole_radius_A": 2.22, "roomiest_hole_radius_in_the_bulk_A": 1.77, "repeat_in_coincidence_cells": 1, "found_by": "A search of 4,197 trials on interatomic potentials, ranked by the learned PET-MAD, varied the grains' slide, the boundary's number of atoms and its repeat, at the crystal's composition. r²SCAN relaxed the lowest candidates, and this is the lowest of those that ended soundly, or the simplest that ties with it."}, "in_the_perfect_crystal": [{"form": "in place of W", "r²SCAN": {"site_without_the_guest": {"neighbours": "14 W at a mean 2.92 Å", "Voronoi_volume_A3": 15.9}, "guest_to_neighbours_A": {"W": [2.78, 2.78, 2.78, 2.78, 2.78, 2.78, 2.78, 2.78, 3.14, 3.14, 3.14, 3.14, 3.14, 3.14]}, "guest_Voronoi_volume_A3": 16.3, "largest_move_of_the_host_A": 0.04, "guest_Bader_charge_e": 1.59}}], "at_the_boundary": [{"form": "in place of W, 0.3 Å from the plane (the roomiest site)", "such_places_per_nm2": 4.69, "r²SCAN": {"site_without_the_guest": {"neighbours": "12 W at a mean 3.07 Å", "Voronoi_volume_A3": 19.9}, "guest_to_neighbours_A": {"W": [2.82, 2.97, 3.01, 3.07, 3.07, 3.12, 3.12, 3.13, 3.13, 3.16, 3.22, 3.36, 3.36, 3.39, 3.4]}, "guest_Voronoi_volume_A3": 20.6, "largest_move_of_the_host_A": 0.13, "guest_Bader_charge_e": 1.6, "segregation_energy_eV": -1.36}}, {"form": "in place of W, 2.0 Å from the plane", "such_places_per_nm2": 4.69, "r²SCAN": {"site_without_the_guest": {"neighbours": "11 W at a mean 2.90 Å", "Voronoi_volume_A3": 17.3}, "guest_to_neighbours_A": {"W": [2.63, 2.75, 2.77, 2.86, 2.86, 2.91, 3.08, 3.08, 3.22, 3.23, 3.28, 3.28]}, "guest_Voronoi_volume_A3": 18.7, "largest_move_of_the_host_A": 0.22, "guest_Bader_charge_e": 1.56, "segregation_energy_eV": -0.29}}, {"form": "in place of W, 2.1 Å from the plane", "such_places_per_nm2": 4.69, "r²SCAN": {"site_without_the_guest": {"neighbours": "13 W at a mean 2.92 Å", "Voronoi_volume_A3": 16.4}, "guest_to_neighbours_A": {"W": [2.64, 2.73, 2.77, 2.84, 2.85, 2.87, 3.09, 3.09, 3.17, 3.18, 3.25, 3.28, 3.28]}, "guest_Voronoi_volume_A3": 18.4, "largest_move_of_the_host_A": 0.63, "guest_Bader_charge_e": 1.56, "segregation_energy_eV": -0.09}}, {"form": "in place of W, on the plane (the tightest site)", "such_places_per_nm2": 4.69, "r²SCAN": {"site_without_the_guest": {"neighbours": "11 W at a mean 2.80 Å", "Voronoi_volume_A3": 15.6}, "guest_to_neighbours_A": {"W": [2.64, 2.64, 2.7, 2.7, 2.7, 2.7, 2.77, 2.93, 2.96, 3.03, 3.03]}, "guest_Voronoi_volume_A3": 15.7, "largest_move_of_the_host_A": 0.14, "guest_Bader_charge_e": 1.54, "segregation_energy_eV": -0.04}}, {"form": "in place of W, 2.7 Å from the plane", "such_places_per_nm2": 4.69, "r²SCAN": {"site_without_the_guest": {"neighbours": "13 W at a mean 2.92 Å", "Voronoi_volume_A3": 16.6}, "guest_to_neighbours_A": {"W": [2.73, 2.73, 2.75, 2.82, 2.82, 2.85, 2.89, 2.93, 3.04, 3.04, 3.21, 3.22, 3.22, 3.32]}, "guest_Voronoi_volume_A3": 17.0, "largest_move_of_the_host_A": 0.06, "guest_Bader_charge_e": 1.59, "segregation_energy_eV": 0.0}}, {"form": "in place of W, 2.9 Å from the plane", "such_places_per_nm2": 4.69, "r²SCAN": {"site_without_the_guest": {"neighbours": "14 W at a mean 2.92 Å", "Voronoi_volume_A3": 16.0}, "guest_to_neighbours_A": {"W": [2.73, 2.73, 2.76, 2.8, 2.8, 2.84, 2.84, 2.95, 3.04, 3.07, 3.07, 3.16, 3.19, 3.19]}, "guest_Voronoi_volume_A3": 16.5, "largest_move_of_the_host_A": 0.15, "guest_Bader_charge_e": 1.59, "segregation_energy_eV": 0.01}}], "lowest_form": {"segregation_energy_eV": {"r²SCAN": -1.36, "PBEsol": -1.28, "RPBE": -1.29}, "agreement": "The methods agree on the sign. In r²SCAN, PBEsol and RPBE the boundary binds the guest. They span 0.08 eV, or 6% of the largest."}, "cohesion": {"method": "The cell is parted at the weakest cut that was found for the clean boundary (others may be as weak) by 13 Å of vacuum, with a dipole correction, and relaxed. The change in the work of separation is the guest's energy on the faces less that in its lowest form at the boundary (Rice and Wang's measure), so a positive one strengthens it and a negative one embrittles it. This is ideal brittle parting, with no plasticity, and it matters only as far as the guest gathers there. r²SCAN relaxed 3 of the potential's forms on the faces.", "lab_check": "This sort passed its lab check, of the sign of a guest's effect on cohesion in metals. Most of those measurements are loose, and the size of the change is unchecked.", "with_the_guest_in_its_lowest_form_on_or_just_under_either_face": {"form": "added, 1.1 Å beyond the outermost plane of a face", "r²SCAN": {"guest_to_neighbours_A": {"W": [2.84, 2.91, 2.92, 3.0, 3.12, 3.12, 3.36]}, "largest_move_of_the_host_A": 0.08, "guest_Bader_charge_e": 1.28, "change_in_work_function_eV": -0.15, "segregation_energy_eV": -2.75}, "change_in_work_of_separation_eV_per_guest": {"r²SCAN": -1.38, "PBEsol": -1.41, "RPBE": -1.2}, "at_this_coverage": {"r²SCAN": {"J_m2": -0.26, "percent_of_the_clean_work": -4.7}}, "agreement": "The methods agree on the sign. In r²SCAN, PBEsol and RPBE it lowers the work of separation of the boundary. They span 0.21 eV, or 15% of the largest."}, "with_the_guest_left_where_that_cut_finds_it": {"form": "in place of W, 0.2 Å beneath the outermost plane of a face", "r²SCAN": {"site_without_the_guest": {"neighbours": "10 W at a mean 2.91 Å"}, "guest_off_that_site_A": 0.44, "guest_to_neighbours_A": {"W": [2.94, 2.95, 2.96, 2.96, 3.01, 3.17, 3.17, 3.22, 3.22, 3.49]}, "largest_move_of_the_host_A": 0.51, "guest_Bader_charge_e": 1.46, "change_in_work_function_eV": -0.07, "segregation_energy_eV": -2.44}, "change_in_work_of_separation_eV_per_guest": {"r²SCAN": -1.07, "PBEsol": -1.11, "RPBE": -0.95}, "at_this_coverage": {"r²SCAN": {"J_m2": -0.2, "percent_of_the_clean_work": -3.7}}, "agreement": "The methods agree on the sign. In r²SCAN, PBEsol and RPBE it lowers the work of this parting, which isn't the easiest. They span 0.16 eV, or 14% of the largest."}}, "structure": {"about": "The lowest form at the boundary, relaxed in r²SCAN, in Å, from the guest outwards. The boundary is normal to z.", "cell": [[8.963, 0.0, 0.0], [0.0, 9.507, 0.0], [0.0, 0.0, 26.092]], "atoms": "Mg 0.00 0.00 0.00; W 0.00 -2.82 0.01; W 0.00 2.61 1.42; W 0.00 2.69 -1.36; W -2.25 2.09 0.01; W 2.25 2.09 0.01; W 2.27 0.52 -2.08; W 2.27 0.47 2.10; W -2.27 0.47 2.10; W -2.27 0.52 -2.08; W 0.00 -1.56 -2.75; W 0.00 -1.60 2.80; W 2.24 -2.10 -1.36; W -2.24 -2.09 -1.36; W 2.23 -2.14 1.39; W -2.23 -2.15 1.39; W 0.00 1.07 -3.50; W 0.00 1.01 3.56; W 4.48 -0.03 0.28; W 0.00 -4.26 -2.10; W -2.24 3.14 2.83; W 2.24 3.14 2.83; W 2.24 3.21 -2.76; W -2.25 3.22 -2.76; W 0.00 -4.32 2.10; W 2.24 -1.01 -4.28; W -2.24 -1.01 -4.28; W 2.24 -1.08 4.32; W -2.24 -1.08 4.32; W 4.48 -2.70 0.00; W -2.25 4.74 0.30; W 2.25 4.74 0.31; W -4.48 2.63 1.39; W 4.48 2.70 -1.36; W 4.48 -1.56 -2.76; W -4.48 -1.62 2.81; W 2.24 -3.68 -3.52; W -2.24 -3.68 -3.52; W -2.24 -3.74 3.56; W 2.24 -3.74 3.56; W 0.00 3.67 4.33; W 0.00 3.74 -4.29; W 2.24 1.62 -5.02; W -2.24 1.62 -5.02; W 2.24 1.55 5.06; W -2.24 1.55 5.06; W 0.00 -0.50 -5.76; W 4.48 1.08 -3.51; W 4.48 1.01 3.54; W 0.00 -0.57 5.80; W 0.00 -3.13 -5.03; W 0.00 -3.21 5.05; W 4.48 -4.24 -2.08; W 4.48 -4.29 2.08; W 0.00 2.14 -6.50; W 0.00 2.07 6.55; W 4.48 3.67 4.32; W 4.48 3.74 -4.28; W 4.48 -0.50 -5.76; W 4.48 -0.57 5.79; W 2.24 -2.61 -6.51; W -2.24 -2.61 -6.51; W 2.24 -2.68 6.55; W -2.24 -2.68 6.55; W 4.48 -3.13 -5.03; W -4.48 -3.21 5.05; W 2.24 4.19 5.80; W -2.24 4.19 5.80; W 2.24 4.25 -5.76; W -2.24 4.25 -5.76; W 2.24 0.03 -7.26; W -2.24 0.03 -7.26; W 2.24 -0.04 7.30; W -2.24 -0.04 7.30; W 4.48 2.14 -6.50; W 4.48 2.07 6.55; W 0.00 -2.08 -8.01; W 0.00 -2.16 8.03; W 0.00 -4.72 -7.26; W 0.00 4.71 7.30; W 2.24 2.67 -8.01; W -2.24 2.67 -8.01; W 2.24 2.59 8.04; W -2.24 2.59 8.04; W 0.00 0.55 -8.73; W 0.00 0.47 8.77; W 4.48 -2.08 -8.01; W 4.48 -2.16 8.03; W 4.48 -4.72 -7.26; W 4.48 4.71 7.30; W 4.48 0.55 -8.73; W 4.48 0.47 8.77; W 2.24 -1.55 -9.49; W -2.24 -1.55 -9.49; W 2.24 -1.62 9.54; W -2.24 -1.62 9.54; W 2.24 -4.21 -8.73; W -2.24 -4.21 -8.73; W 2.24 -4.28 8.77; W -2.24 -4.28 8.77; W 0.00 3.21 -9.49; W 0.00 3.13 9.54; W 2.24 1.08 -10.24; W -2.24 1.08 -10.24; W 2.24 0.99 10.31; W -2.24 0.99 10.31; W 0.00 -3.68 -10.24; W 0.00 -3.76 10.30; W 4.48 3.21 -9.49; W 4.48 3.13 9.54; W 0.00 -0.98 -10.98; W 0.00 -1.05 10.98; W 0.00 1.62 -11.65; W 4.48 -3.68 -10.24; W 0.00 1.53 11.69; W -2.24 3.70 10.98; W 2.24 3.71 10.98; W -2.24 3.77 -10.98; W 2.24 3.77 -10.98; W 4.48 -3.76 10.30; W 4.48 -0.98 -10.98; W 4.48 -1.05 10.98; W 2.24 -3.14 -11.65; W -2.24 -3.14 -11.65; W 2.24 -3.22 11.69; W -2.24 -3.22 11.69; W 4.48 1.62 -11.65; W 4.48 1.53 11.69; W 2.24 -0.52 -12.74; W -2.24 -0.52 -12.74; W 0.00 -2.61 -13.04; W 2.24 2.15 -13.04; W -2.24 2.15 -13.04; W 0.00 4.24 -12.74; W 4.48 -2.61 -13.04; W 4.48 4.24 -12.74"}, "run_times": ["relaxations with the learned potential PET-MAD, which propose the guest's sites, 3 runs (128 to 136 atoms): 114 to 116 s each on 16 vCPUs (AMD EPYC, Intel Xeon).", "r²SCAN relaxation, 20 runs (128 to 137 atoms): 111 to 1,291 s each on 8 vCPUs (AMD EPYC, AMD EPYC 9755, Intel Xeon).", "r²SCAN single point, with a search for lower electronic states, in the DFT code, 3 runs (128 to 136 atoms): 31 to 72 s each on one H200.", "r²SCAN single point, with a search for lower electronic states, in the DFT code, 7 runs (128 to 136 atoms): 526 to 1,721 s each on 16 vCPUs (AMD EPYC, AMD EPYC 9755, Intel Xeon).", "PBEsol stresses of the perfect crystal, for its lattice, in the DFT code (1 atoms): 4 s on 16 vCPUs (AMD EPYC).", "PBEsol single point, with a search for lower electronic states, in the DFT code (128 atoms): 179 s on 16 vCPUs (Intel Xeon 6975P-C).", "PBEsol single point, with a search for lower electronic states, in the DFT code, 3 runs (128 to 136 atoms): 14 to 39 s each on one H200.", "RPBE stresses of the perfect crystal, for its lattice, in the DFT code (1 atoms): 5 s on 16 vCPUs (AMD EPYC).", "RPBE single point, with a search for lower electronic states, in the DFT code (128 atoms): 219 s on 16 vCPUs (Intel Xeon).", "RPBE single point, with a search for lower electronic states, in the DFT code, 2 runs (128 to 136 atoms): 12 to 27 s each on one H200.", "PBEsol single point, with a search for lower electronic states, in the DFT code, 3 runs (136 to 137 atoms): 24 to 39 s each on one H100.", "RPBE single point, with a search for lower electronic states, in the DFT code, 4 runs (136 to 137 atoms): 20 to 39 s each on one H100.", "r²SCAN single point, with a search for lower electronic states, in the DFT code, 3 runs (136 to 137 atoms): 64 to 69 s each on one H100."]}